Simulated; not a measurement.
{"formula": "Sr2PdTiO6", "space_group": "P2_1/c", "property": "Bader charges", "method": {"name": "r²SCAN, with Bader's analysis of the density", "program": "our DFT code", "known_error": "In our tests on over 100 crystals, our DFT code's and VASP's mean charges of an element differed by 0.01 e in the median, and by about 0.3 e at most, in perchlorates, where our DFT code's match a calculation with all the electrons."}, "notes": ["A Bader charge is not an oxidation state: in a salt it's usually smaller, and in an alloy it also counts how the atoms share the space.", "Our own script averages the atoms' charges, and gives any maximum of the density on a bond between two like atoms of a non-metal or metalloid to those atoms.", "The remaining notes are on the crystal's structure and ground state.", "In our tests on compounds of Rh, Ir, Pd, Pt or Au with oxygen or a halogen, the gap in r²SCAN was typically 30 to 50% narrower than HSE06's, which may itself be too wide."], "values": {"mean_charges_e": {"Sr": 1.63, "Pd": 1.54, "Ti": 2.31, "O": -1.19}, "mean_basin_volumes_Å3": {"Sr": 15.3, "Pd": 10.4, "Ti": 6.7, "O": 12.0}}, "structure": {"cell": {"a": 5.558, "b": 5.52, "c": 9.586, "beta": 125.44}, "sites": [["Sr", "4e", 0.248, 0.0088, 0.7497], ["Pd", "2a", 0, 0, 0], ["Ti", "2d", 0.5, 0, 0.5], ["O", "4e", 0.2159, 0.2329, 0.4773], ["O", "4e", 0.2442, 0.7381, 0.477], ["O", "4e", 0.2969, 0.0015, 0.2529]], "relaxed_in": "r²SCAN", "starting_structure": "a guess, made by putting other elements into another crystal's structure, and relaxing or resizing it with learned potentials"}, "ground_state": {"method": "r²SCAN", "program": "our DFT code", "energy_above_hull_meV_per_atom": 4, "magnetic_order": "none"}, "run_times": {"this_property": ["Our DFT code, r²SCAN single point with Bader charges (20 atoms, 150 k-points): 10 s on 16 vCPUs (AMD EPYC)."]}}